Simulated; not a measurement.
{"series": "On bare bixbyite Y₂O₃(111), a reagent converts the oxide: one Y atom leaves with Cl ligands, and the rest of the reagent stays", "what_changes": "the reagent", "about": "These values are gathered from the members' own records, and the series may have further members that aren't given here. A pair of members is compared in the methods that have both. The methods disagree on it if two put it in opposite orders, each by more than any stated margin, and it's otherwise too close to tell if one is within that margin. Signs are counted likewise. A percentage is null where the mean size is within the margin. Agreement between methods doesn't show that they're right.", "quantities": [{"quantity": "the energy of the conversion, in eV", "methods_and_checks": ["A model of a step in thermal atomic layer etching. Materials and reagents are varied systematically, so this pair needn't be a known or workable etch. Each value is the energy of its equation's right side less the left, so a large positive one is a very unfavourable step. What isn't in square brackets is a gas. Each gas is the one written molecule, though some would condense or form dimers, as those of Al and Ga do strongly. A conversion counts from the free reagent and the bare surface, so it includes the binding of all that stays. The merely adsorbed reagent may lie far lower, so a negative value doesn't show that the oxide is etched. Plane-wave PAW DFT, with no zero-point terms. Learned potentials proposed the structures, r²SCAN+rVV10 converged them, and any other method is a single point on those. RPBE has no dispersion term, so can put a state that dispersion binds, as it does a large adsorbed molecule, far too high. This sort of step hasn't been checked against measurements on surfaces. With two or more ligands on the atom, one search alone can miss a far lower form. "], "members": [{"member": "AlCl₃", "note": "[surface] + AlCl₃ → [converted surface] + YCl₃.", "r²SCAN+rVV10": 0.62, "HSE06-D3(BJ)": 0.76, "rev-vdW-DF2": 0.64, "RPBE": 0.38, "ωB97M-V": 0.61}, {"member": "BCl₃", "note": "[surface] + BCl₃ → [converted surface] + YCl₃. In the converted surface, 2 of the surface's own O have changed site. That state's energy includes this, on which the methods can differ much.", "r²SCAN+rVV10": 0.8, "HSE06-D3(BJ)": 0.94, "rev-vdW-DF2": 0.85, "RPBE": 0.38, "ωB97M-V": 0.87}, {"member": "GaCl₃", "note": "[surface] + GaCl₃ → [converted surface] + YCl₃.", "r²SCAN+rVV10": 1.66, "HSE06-D3(BJ)": 1.84, "rev-vdW-DF2": 1.75, "RPBE": 1.49, "ωB97M-V": 1.71}, {"member": "GeCl₄", "note": "[surface] + GeCl₄ → [converted surface, 1 Cl] + YCl₃.", "r²SCAN+rVV10": -0.68, "HSE06-D3(BJ)": -0.58, "rev-vdW-DF2": -0.39, "RPBE": -0.5, "ωB97M-V": -0.79}, {"member": "HfCl₄", "note": "[surface] + HfCl₄ → [converted surface, 1 Cl] + YCl₃.", "r²SCAN+rVV10": -2.01, "HSE06-D3(BJ)": -2.0, "rev-vdW-DF2": -1.72, "RPBE": -1.6, "ωB97M-V": -2.22}, {"member": "NbCl₅", "note": "[surface] + NbCl₅ → [converted surface, 2 Cl] + YCl₃.", "r²SCAN+rVV10": -4.8, "HSE06-D3(BJ)": -4.98, "rev-vdW-DF2": -4.3, "RPBE": -4.2, "ωB97M-V": -5.29}, {"member": "SiCl₄", "note": "[surface] + SiCl₄ → [converted surface, 1 Cl] + YCl₃.", "r²SCAN+rVV10": -1.9, "HSE06-D3(BJ)": -1.82, "rev-vdW-DF2": -1.63, "RPBE": -1.69, "ωB97M-V": -2.05}, {"member": "SnCl₄", "note": "[surface] + SnCl₄ → [converted surface, 1 Cl] + YCl₃.", "r²SCAN+rVV10": -0.7, "HSE06-D3(BJ)": -0.57, "rev-vdW-DF2": -0.38, "RPBE": -0.34, "ωB97M-V": -0.73}, {"member": "TaCl₅", "note": "[surface] + TaCl₅ → [converted surface, 2 Cl] + YCl₃.", "r²SCAN+rVV10": -4.94, "HSE06-D3(BJ)": -5.04, "rev-vdW-DF2": -4.41, "RPBE": -4.27, "ωB97M-V": -5.33}, {"member": "TiCl₄", "note": "[surface] + TiCl₄ → [converted surface, 1 Cl] + YCl₃.", "r²SCAN+rVV10": -1.62, "HSE06-D3(BJ)": -1.69, "rev-vdW-DF2": -1.34, "RPBE": -1.4, "ωB97M-V": -1.88}, {"member": "WCl₆", "note": "[surface] + WCl₆ → [converted surface, 3 Cl] + YCl₃.", "r²SCAN+rVV10": -7.47, "HSE06-D3(BJ)": -7.67, "rev-vdW-DF2": -6.67, "RPBE": -6.62, "ωB97M-V": -8.15}, {"member": "ZrCl₄", "note": "[surface] + ZrCl₄ → [converted surface, 1 Cl] + YCl₃.", "r²SCAN+rVV10": -1.93, "HSE06-D3(BJ)": -2.02, "rev-vdW-DF2": -1.68, "RPBE": -1.56, "ωB97M-V": -2.2}], "agreement": {"margin": 0.03, "all methods but RPBE": {"on_each_member's_sign": {"agree": 12, "disagree": 0}, "on_each_pair's_order": {"agree": 63, "disagree": 0, "too_close_to_tell": 3}}, "all methods": {"on_each_member's_sign": {"agree": 12, "disagree": 0}, "on_each_pair's_order": {"agree": 61, "disagree": 2, "too_close_to_tell": 3}}, "HSE06-D3(BJ) against r²SCAN+rVV10": {"on_each_member's_sign": {"agree": 12, "disagree": 0}, "on_each_pair's_order": {"agree": 63, "disagree": 0, "too_close_to_tell": 3}, "mean_difference": 0.0117, "mean_absolute_difference_as_percent_of_the_mean_size": 4.9, "mean_absolute_difference_in_changes_between_members_as_percent_of_their_mean_size": 5.2}, "rev-vdW-DF2 against r²SCAN+rVV10": {"on_each_member's_sign": {"agree": 12, "disagree": 0}, "on_each_pair's_order": {"agree": 64, "disagree": 0, "too_close_to_tell": 2}, "mean_difference": 0.307, "mean_absolute_difference_as_percent_of_the_mean_size": 12.7, "mean_absolute_difference_in_changes_between_members_as_percent_of_their_mean_size": 8.1}, "ωB97M-V against r²SCAN+rVV10": {"on_each_member's_sign": {"agree": 12, "disagree": 0}, "on_each_pair's_order": {"agree": 63, "disagree": 0, "too_close_to_tell": 3}, "mean_difference": -0.207, "mean_absolute_difference_as_percent_of_the_mean_size": 9.3, "mean_absolute_difference_in_changes_between_members_as_percent_of_their_mean_size": 8.7}, "RPBE against r²SCAN+rVV10": {"on_each_member's_sign": {"agree": 12, "disagree": 0}, "on_each_pair's_order": {"agree": 62, "disagree": 1, "too_close_to_tell": 3}, "mean_difference": 0.253, "mean_absolute_difference_as_percent_of_the_mean_size": 16.1, "mean_absolute_difference_in_changes_between_members_as_percent_of_their_mean_size": 14.6}}}]}